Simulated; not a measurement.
{"material": "I4₁/amd YSi₂(101) on C2/c Bi₂Ti₄O₁₁(100)", "family": "metals on semiconductors and insulators", "design": {"substrate": "Bi2Ti4O11", "film": "YSi2", "fit": 1}, "method": "One abrupt interface between two stoichiometric slabs in vacuum, at 0 K, with the film strained to the substrate. Indices are on the axes of each space group's standard setting. Each crystal was relaxed beforehand in r²SCAN+rVV10 in VASP. The learned potential PET-MAD ranked its faces and endings, and with D3 chose the arrangement, and but for magnetic metals and some other magnets set the film's thinning and inner displacements and each slab's far face, which DFT holds as they are. r²SCAN+rVV10 in our DFT code (PAW, 480 eV, dipole correction) relaxed up to 6 Å on each side of the interface, and the same atoms of each slab alone, for up to three pairs of endings. The values are those of the pair with the highest work of separation less the cost of its two cuts, which is the potential's less what the bare slabs gain in DFT. Band edges are those of the unstrained bulk crystals in HSE06, plus any spin–orbit shift from r²SCAN in VASP, lined up by the atoms' potentials in each slab's middle, and followed to the interface along any field there.", "check_against_measurements": {"summary": "The barriers were compared with published measurements on 249 pairs, whatever face was measured and with a pair's two barriers related by its measured gap, and were 0.45 eV off for electrons and 0.53 for holes (root mean square), with the largest misses on wide gaps. Their differences between two substrates under one metal beat predicting none, though for electrons only narrowly without the gaps of over 5 eV, but those between two metals on one substrate didn't: they were 0.44 eV off against 0.38, though 70% of those measured at 0.2 eV or more had the right sign. The works were compared with those of 62 pairs, mostly from liquid drops on ceramics or glass and then raised by 28% (the median by which the solid metals' calculated surface energies exceed their liquids' measured surface tensions), and were 0.76 J/m² too high on average, most of all on nitrides, SiC and diamond, and their differences were worse than predicting none (1.04 against 0.54 J/m²). The dipole is unchecked. Where two metals' barriers were calculated to differ by 0.65 eV or more, the measured difference was typically a third of that, so a ranking of metals is the calculation's, and may not hold in real contacts. The 25 electron barriers that were calculated at 0.6 eV or less, with 1.5 eV or more for holes, were 0.5 eV too low on average. About a fifth of the library was added after this comparison: most of its magnets, ordered alloys and semimetals, every crystal of over 24 atoms, and those with Pr, Nd or a noble gas. Eleven electron barriers with those metals, seven of them Cr's, were then 0.77 eV off, or 0.43 without Cr on BN, which was 2.2 eV too low. Three more were stopped unfinished.", "properties": {"electron barrier": {"bar": "missed, with an error in a change of substrate of 0.63 eV, against a bar of 0.40 and 1.31 for predicting no change", "least_change_taken_as_resolved": "0.65 eV"}, "hole barrier": {"bar": "missed, with an error in a change of substrate of 0.80 eV, against a bar of 0.40 and 1.71 for predicting no change", "least_change_taken_as_resolved": "0.8 eV"}}, "failed": {"a barrier's change between two metals on one substrate": "an error of 0.44 eV, against a bar of 0.40 and 0.38 for predicting no change", "work of separation": "an error in a change of 1.04 J/m², against a bar of 0.45 and 0.54 for predicting no change"}}, "known_limit": "Against measurements of liquid metals on crystals with a gap, this method's works of separation did worse than predicting no change. They are those of ideal, clean faces, and can be many times the measured ones, above all on diamond, SiC and nitrides. Our DFT code often warns that a k-mesh, which is shifted off Γ, lacks the crystal's symmetry. For 107 bulk crystals with that warning, the HSE06 gaps were within 0.1 eV of VASP's. Its effect on the slabs is untested.", "warnings": ["Only those faces of Bi₂Ti₄O₁₁ that have small cells were tried, so it may have one of lower energy.", "Nothing tests how far the two crystals would react in time, or whether this interface could be grown. Other faces, endings or oxygen contents can give very different values."], "caution": "Some of these results are doubtful; see the notes after them.", "substrate": {"formula": "Bi2Ti4O11", "space_group": "C2/c", "lattice_lengths_A": [14.6, 3.801, 14.941], "face": "(100)", "cells_in_the_ending": 1, "outer_planes_before_relaxing": "BiO, O at 0.8 Å, O at 1.3 Å, BiO at 2.1 Å (the cut goes through a plane of Bi₂O₂, and leaves it partly filled, with BiO)", "on_the_relaxed_bare_face": "each element's outermost atom lies at a depth of 0.0 Å for O, 0.1 Å for Bi and 2.5 Å for Ti", "hse06_gap_eV": 3.56, "r2scan_rvv10_gap_without_spin_orbit_coupling_eV": 2.52, "spin_orbit_coupling_included": true, "bare_ionisation_energy_eV": 6.95, "bare_electron_affinity_eV": 3.4}, "film": {"formula": "YSi2", "space_group": "I4_1/amd", "lattice_lengths_A": [3.953, 3.953, 14.593], "face": "(101)", "cells_in_the_ending": 1, "outer_planes_before_relaxing": "Si, Y at 0.6 Å, Y at 1.6 Å, Si at 2.2 Å", "on_the_relaxed_bare_face": "each element's outermost atom lies at a depth of 0.0 Å for Si and 0.7 Å for Y", "note": "The lattice lengths are the unstrained crystal's, and the bare levels the strained film's.", "bare_work_function_eV": 3.68}, "fit": "2 cells of YSi₂(101) on 1 of Bi₂Ti₄O₁₁(100), with [010] along [010], in 56.8 Å² and 150 atoms; the film is strained by −1.2% and −3.8% in the plane and +3.1% along its normal", "values": {"electron_barrier_eV": 0.4, "hole_barrier_eV": 3.16, "work_of_separation_J_per_m2": 1.65, "shortest_distance_across_A": 1.74, "interface_dipole_eV": -0.11}, "standard_errors": {"work_of_separation_J_per_m2": 0.01, "electron_barrier_eV": 0.2, "hole_barrier_eV": 0.2, "interface_dipole_eV": 0.42, "shortest_distance_across_A": 0.01}, "definitions": {"electron_barrier_eV": "The substrate's conduction edge less the Fermi level.", "hole_barrier_eV": "The Fermi level less the substrate's valence edge.", "work_of_separation_J_per_m2": "The energy to part the interface into two relaxed slabs, with the film still strained.", "shortest_distance_across_A": "The shortest distance between an atom of the substrate and one of the film.", "interface_dipole_eV": "How far joining raises the film's levels against the substrate's, from where a common vacuum level puts them.", "standard_errors": "Rough allowances for tied endings, a field in a slab, charge in r²SCAN's bands or a semimetal's gap on the k-mesh. They aren't statistical, and leave out the method's own error."}, "search": ["the learned potential PET-MAD, with D3's dispersion, relaxed 48 placings of 3 pairs of endings, and has a work of separation of 1.80 J/m² for this one", "Bi₂Ti₄O₁₁ ends, before relaxing and in one cell of its face, in BiO, O at 0.8 Å, O at 1.3 Å, BiO at 2.1 Å (the cut goes through a plane of Bi₂O₂, and leaves it partly filled, with BiO)", "YSi₂ ends, before relaxing and in one cell of its face, in Si, Y at 0.6 Å, Y at 1.6 Å, Si at 2.2 Å"], "other_endings": ["in the same DFT with YSi₂ ending in Y, Si at 0.6 Å, Si at 1.3 Å, Si at 1.6 Å, which ranks 0.10 J/m² behind: electron barrier 0.33 eV, hole barrier 3.23 eV, dipole −0.85 eV and work of separation 1.68 J/m², with a bare work function of 2.88 eV for YSi₂ and Si–O nearest across (its joined cell's furthest atom, of O, moved 1.99 Å; less sure, for charge in r²SCAN's own bands, a rearranged joined cell and the start of a reaction or of mixing)", "in the same DFT with YSi₂ ending in Si, Si at 0.3 Å, Si at 1.0 Å, Y at 1.6 Å, which ranks 0.67 J/m² behind: electron barrier 0.39 eV, hole barrier 3.16 eV, dipole +0.96 eV and work of separation 1.01 J/m², with a bare work function of 4.75 eV for YSi₂ and Si–O nearest across (its joined cell's furthest atom, of O, moved 1.82 Å; less sure, for charge in r²SCAN's own bands, a rearranged joined cell and the start of a reaction or of mixing)", "another pair of endings ties with the first, in this ranking or in the potential's alone, so its values could have come first"], "bonding": "shortest distance across 1.74 Å (Si–O, the film's atom first); contacts within 1.17 times their covalent radii and 0.7 Å of both atoms' shortest: Si–O 1.8 per nm² at 1.74 Å, Y–O 7.0 per nm² at 2.14–2.41 Å, Y–Bi 1.8 per nm² at 3.05 Å", "structure": {"cell_A": [[3.801, 0.0, 0.0], [0.0, 14.941, 0.0], [0.0, 0.0, 53.76]], "symbols": "Bi O O O O Bi Ti Ti O O O O Ti Ti O O O O O O Ti Ti O O O O Ti Ti Bi Bi O O O O O O O O Bi Bi Ti Ti O O O O Ti Ti O O O O O O Ti Ti O O O O Ti Ti Bi Bi O O O O O O O O Bi Bi Ti Ti O O O O Ti Ti O O O O O O Ti Ti O O O O Ti Ti Bi O O O O Bi Si Si Si Y Y Si Si Si Si Y Y Si Si Si Si Y Y Si Si Si Si Y Y Si Si Si Si Y Y Si Si Si Si Y Y Si Si Si Si Y Y Si Si Si Si Y Y Si", "substrate_atoms": 102, "positions_from_the_learned_potential_A": [[2.53, 13.51, 7.17], [0.9, 12.09, 7.05], [0.99, 0.03, 7.85], [2.89, 9.57, 8.28], [2.82, 12.54, 9.03], [0.7, 11.03, 8.87], [2.82, 8.24, 9.54], [0.94, 0.49, 9.61], [2.86, 0.28, 9.77], [0.94, 7.75, 9.46], [2.84, 6.33, 10.36], [0.95, 13.8, 10.6], [2.84, 13.6, 10.93], [0.95, 6.22, 10.88], [2.84, 9.29, 10.96], [0.96, 2.05, 10.62], [2.93, 11.91, 11.66], [0.91, 4.56, 11.64], [0.94, 7.16, 12.37], [2.85, 14.48, 12.49], [0.95, 2.81, 12.24], [2.84, 10.31, 12.49], [0.96, 10.12, 12.84], [2.85, 2.56, 12.67], [0.94, 1.19, 13.67], [2.86, 8.66, 13.67], [0.98, 8.39, 13.78], [2.82, 0.92, 13.78], [0.69, 12.9, 14.24], [3.11, 5.43, 14.24], [0.98, 3.97, 14.33], [2.82, 11.44, 14.33], [0.9, 6.82, 15.01], [2.9, 14.29, 15.01], [1.0, 9.3, 15.58], [2.8, 1.83, 15.58], [0.92, 12.15, 16.26], [2.88, 4.68, 16.26], [1.21, 3.22, 16.35], [2.6, 10.69, 16.35], [0.92, 7.73, 16.8], [2.88, 0.26, 16.8], [0.96, 14.93, 16.91], [2.84, 7.46, 16.91], [0.94, 6.0, 17.78], [2.86, 13.47, 17.78], [0.95, 13.27, 18.15], [2.85, 5.8, 18.15], [0.95, 9.02, 18.16], [2.85, 1.55, 18.16], [1.04, 11.6, 18.94], [2.76, 4.13, 18.94], [2.85, 6.71, 19.71], [0.95, 14.18, 19.71], [2.85, 2.46, 19.73], [0.95, 9.93, 19.73], [2.86, 9.73, 20.09], [0.94, 2.26, 20.09], [2.84, 0.79, 20.96], [0.96, 8.26, 20.96], [2.88, 7.99, 21.07], [0.92, 0.52, 21.07], [2.6, 12.51, 21.53], [1.21, 5.04, 21.53], [2.88, 3.58, 21.62], [0.92, 11.05, 21.62], [2.8, 6.43, 22.3], [1.0, 13.9, 22.3], [2.9, 8.91, 22.87], [0.9, 1.44, 22.87], [2.82, 11.75, 23.55], [0.98, 4.28, 23.55], [3.11, 2.83, 23.64], [0.69, 10.3, 23.64], [2.82, 7.34, 24.09], [0.98, 14.81, 24.09], [2.86, 14.56, 24.27], [0.94, 7.08, 24.23], [2.84, 5.62, 25.12], [0.95, 13.08, 25.08], [2.85, 12.84, 25.44], [0.95, 5.38, 25.39], [2.86, 8.56, 25.51], [0.96, 1.2, 25.47], [2.9, 11.16, 26.18], [0.83, 3.76, 26.16], [0.96, 6.27, 27.12], [2.84, 13.65, 27.09], [0.97, 2.04, 27.03], [2.86, 9.52, 26.97], [0.97, 9.43, 27.49], [2.86, 1.97, 27.52], [0.95, 0.42, 28.12], [2.87, 8.04, 28.36], [0.97, 7.6, 28.34], [2.86, 14.93, 28.28], [2.92, 4.55, 28.49], [0.99, 3.5, 28.78], [0.96, 6.74, 29.95], [2.87, 14.32, 29.99], [2.89, 4.67, 30.88], [1.0, 1.48, 30.79], [0.99, 4.74, 46.71], [2.89, 3.51, 46.36], [0.99, 8.69, 45.79], [2.89, 6.47, 45.12], [0.99, 3.01, 44.04], [0.99, 8.25, 43.49], [1.0, 5.99, 42.82], [2.9, 4.71, 42.46], [1.0, 9.9, 41.81], [2.9, 7.62, 41.17], [1.0, 4.14, 40.19], [0.99, 9.3, 39.55], [1.0, 7.03, 38.9], [2.9, 5.75, 38.53], [2.9, 3.48, 37.88], [2.89, 8.6, 37.22], [0.99, 5.24, 36.18], [2.89, 2.84, 35.71], [0.99, 7.97, 34.82], [2.9, 6.73, 34.05], [2.89, 4.37, 33.92], [2.89, 9.81, 33.36], [0.99, 5.74, 31.76], [2.89, 3.15, 31.73], [2.89, 12.21, 46.71], [0.99, 10.98, 46.36], [2.89, 1.22, 45.79], [0.99, 13.94, 45.12], [2.89, 10.48, 44.04], [2.89, 0.78, 43.49], [2.9, 13.46, 42.82], [1.0, 12.18, 42.46], [2.9, 2.43, 41.81], [1.0, 0.15, 41.17], [2.9, 11.61, 40.19], [2.89, 1.83, 39.55], [2.9, 14.5, 38.9], [1.0, 13.22, 38.53], [1.0, 10.95, 37.88], [0.99, 1.14, 37.32], [2.89, 12.6, 36.28], [0.99, 10.27, 35.63], [2.9, 0.5, 35.14], [1.0, 14.24, 34.57], [0.99, 12.0, 33.97], [0.99, 2.17, 33.74], [2.9, 13.68, 32.02], [0.99, 11.38, 31.76]], "relaxed_positions_A": [[2.53, 13.51, 7.17], [0.9, 12.09, 7.05], [0.99, 0.03, 7.85], [2.89, 9.57, 8.28], [2.82, 12.54, 9.03], [0.7, 11.03, 8.87], [2.82, 8.24, 9.54], [0.94, 0.49, 9.61], [2.86, 0.28, 9.77], [0.94, 7.75, 9.46], [2.84, 6.33, 10.36], [0.95, 13.8, 10.6], [2.84, 13.6, 10.93], [0.95, 6.22, 10.88], [2.84, 9.29, 10.96], [0.96, 2.05, 10.62], [2.93, 11.91, 11.66], [0.91, 4.56, 11.64], [0.94, 7.16, 12.37], [2.85, 14.48, 12.49], [0.95, 2.81, 12.24], [2.84, 10.31, 12.49], [0.96, 10.12, 12.84], [2.85, 2.56, 12.67], [0.94, 1.19, 13.67], [2.86, 8.66, 13.67], [0.98, 8.39, 13.78], [2.82, 0.92, 13.78], [0.69, 12.9, 14.24], [3.11, 5.43, 14.24], [0.98, 3.97, 14.33], [2.82, 11.44, 14.33], [0.9, 6.82, 15.01], [2.9, 14.29, 15.01], [1.0, 9.3, 15.58], [2.8, 1.83, 15.58], [0.92, 12.15, 16.26], [2.88, 4.68, 16.26], [1.21, 3.22, 16.35], [2.6, 10.69, 16.35], [0.92, 7.73, 16.8], [2.88, 0.26, 16.8], [0.96, 14.93, 16.91], [2.84, 7.46, 16.91], [0.94, 6.0, 17.78], [2.86, 13.47, 17.78], [0.95, 13.27, 18.15], [2.85, 5.8, 18.15], [0.95, 9.02, 18.16], [2.85, 1.55, 18.16], [1.04, 11.6, 18.94], [2.76, 4.13, 18.94], [2.85, 6.71, 19.71], [0.95, 14.18, 19.71], [2.85, 2.46, 19.73], [0.95, 9.93, 19.73], [2.86, 9.73, 20.09], [0.94, 2.26, 20.09], [2.84, 0.79, 20.96], [0.96, 8.26, 20.96], [2.88, 7.99, 21.07], [0.92, 0.52, 21.07], [2.6, 12.51, 21.53], [1.21, 5.04, 21.53], [2.88, 3.58, 21.62], [0.92, 11.05, 21.62], [2.8, 6.43, 22.3], [1.0, 13.9, 22.3], [2.9, 8.91, 22.87], [0.9, 1.44, 22.87], [2.82, 11.75, 23.55], [0.98, 4.28, 23.55], [3.11, 2.83, 23.64], [0.69, 10.3, 23.64], [2.82, 7.34, 24.09], [0.98, 14.81, 24.09], [2.86, 14.54, 24.23], [0.94, 7.08, 24.2], [2.84, 5.63, 25.1], [0.95, 13.07, 25.08], [2.85, 12.84, 25.47], [0.94, 5.38, 25.4], [2.86, 8.55, 25.51], [0.96, 1.18, 25.45], [2.9, 11.14, 26.16], [0.83, 3.74, 26.09], [0.96, 6.27, 27.1], [2.84, 13.65, 27.08], [0.96, 2.05, 27.04], [2.86, 9.51, 26.99], [0.97, 9.4, 27.51], [2.85, 1.95, 27.49], [0.95, 0.43, 28.13], [2.87, 8.01, 28.37], [0.97, 7.56, 28.36], [2.85, 14.94, 28.31], [2.9, 4.59, 28.62], [0.99, 3.47, 28.7], [0.97, 6.57, 29.89], [2.86, 14.31, 29.98], [2.89, 4.63, 30.91], [0.99, 1.51, 30.78], [0.99, 4.83, 46.69], [2.89, 3.6, 46.34], [0.98, 8.78, 45.77], [2.89, 6.56, 45.1], [0.99, 3.1, 44.03], [0.99, 8.35, 43.47], [0.99, 6.08, 42.81], [2.89, 4.8, 42.45], [0.99, 9.99, 41.8], [2.89, 7.71, 41.16], [0.99, 4.23, 40.18], [0.99, 9.39, 39.54], [0.99, 7.12, 38.89], [2.89, 5.84, 38.51], [2.89, 3.57, 37.87], [2.89, 8.67, 37.25], [0.99, 5.29, 36.19], [2.89, 2.88, 35.7], [0.99, 8.0, 34.87], [2.89, 6.81, 34.04], [2.89, 4.46, 33.96], [2.89, 9.84, 33.4], [0.99, 5.76, 31.86], [2.89, 3.12, 31.78], [2.89, 12.3, 46.69], [0.99, 11.07, 46.34], [2.88, 1.31, 45.77], [0.99, 14.03, 45.1], [2.89, 10.57, 44.03], [2.89, 0.88, 43.47], [2.89, 13.55, 42.81], [0.99, 12.27, 42.45], [2.89, 2.52, 41.8], [0.99, 0.24, 41.16], [2.89, 11.7, 40.18], [2.89, 1.92, 39.54], [2.89, 14.59, 38.89], [0.99, 13.31, 38.51], [0.99, 11.04, 37.87], [0.99, 1.21, 37.31], [2.89, 12.64, 36.26], [0.99, 10.3, 35.63], [2.89, 0.48, 35.09], [0.99, 14.24, 34.44], [0.99, 11.98, 33.95], [0.99, 2.25, 33.74], [2.88, 13.65, 32.05], [0.99, 11.33, 31.73]], "largest_force_eV_per_A": 0.072}, "notes_on_the_results": {"warnings": ["Bi₂Ti₄O₁₁'s bare levels, and so the dipole, are those of its partly filled plane, and may be far from a real surface's. So may the line-up, where the crystals hardly bond.", "The Fermi level has reached r²SCAN's own conduction band, whose carriers hold it back, so the barriers are less sure. The edges are read just behind the relaxed atoms.", "The joined cell has rearranged, moving an atom of O in Bi₂Ti₄O₁₁ by 1.7 Å, and another search could end elsewhere.", "The crystals have begun to react or mix, and the values include that. These atoms have lost at least half of their shortest bonds to their own crystal, and are bonded to the other: 2 O of Bi₂Ti₄O₁₁ (from Bi to Y), 1 O of Bi₂Ti₄O₁₁ (from Bi to Si) and 1 Bi of Bi₂Ti₄O₁₁ (from O to Si)."]}, "run_times": ["structure search with the learned potential PET-MAD and D3 (150 atoms): 638 s on 16 vCPUs (Intel Xeon).", "r²SCAN+rVV10 potentials and edges of a bulk crystal in our DFT code (34 atoms): 15 s on 16 vCPUs (AMD EPYC).", "HSE06 band edges of a bulk crystal in our DFT code (34 atoms): 14 s on 60 vCPUs (AMD EPYC).", "r²SCAN+rVV10 relaxation of a slab in our DFT code, 7 runs (48 to 150 atoms): 41 to 759 s each on 16 vCPUs (Intel Xeon).", "r²SCAN+rVV10 single point of a slab in our DFT code, 7 runs (48 to 150 atoms): 25 to 453 s each on 16 vCPUs (Intel Xeon)."]}